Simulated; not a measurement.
{"material": "F-43m ScPtSb(110) on P6₃/mmc BN(0001)", "family": "junctions of semiconductors and insulators", "design": {"substrate": "BN", "film": "ScPtSb", "fit": 1}, "method": "One abrupt interface between two stoichiometric slabs in vacuum, at 0 K, with the film strained to the substrate. Indices are on the axes of each space group's standard setting. Each crystal was relaxed beforehand in r²SCAN+rVV10 in VASP. The learned potential PET-MAD ranked its faces and endings, and with D3 chose the arrangement, and but for magnetic metals and some other magnets set the film's thinning and inner displacements and each slab's far face, which DFT holds as they are. r²SCAN+rVV10 in our DFT code (PAW, 480 eV, dipole correction) relaxed up to 6 Å on each side of the interface, and the same atoms of each slab alone, for up to three pairs of endings. The values are those of the pair with the highest work of separation less the cost of its two cuts, which is the potential's less what the bare slabs gain in DFT. Band edges are those of the unstrained bulk crystals in HSE06, plus any spin–orbit shift from r²SCAN in VASP, lined up by the atoms' potentials in each slab's middle, and followed to the interface along any field there.", "check_against_measurements": {"summary": "The valence offsets were compared with published measurements on 103 pairs, whatever face was measured, and the conduction offsets on 40, many of them derived from measured gaps. They were 0.91 and 0.93 eV off (root mean square). Half of the valence offsets were within 0.38 eV, but 19 missed by over 1 eV, and the worst by 3.9 eV. Sorted afterwards, those with a face that is said to be made neutral by a partly filled plane, or with a warning of a field, did no better than predicting no change, and those with a gap of over 6 eV were about 1.2 eV off. The work and the dipole are unchecked. About a fifth of the library was added after this comparison: most of its magnets, ordered alloys and semimetals, every crystal of over 24 atoms, and those with Pr, Nd or a noble gas.", "properties": {"valence offset": {"bar": "missed, with a mean error in a change of 0.92 eV, against a bar of 0.35 and 1.76 for predicting no change", "least_change_taken_as_resolved": "0.95 eV"}, "conduction offset": {"bar": "missed, with a mean error in a change of 0.70 eV, against a bar of 0.35 and 1.42 for predicting no change", "least_change_taken_as_resolved": "0.95 eV"}}}, "known_limit": "Our DFT code often warns that a k-mesh, which is shifted off Γ, lacks the crystal's symmetry. For 107 bulk crystals with that warning, the HSE06 gaps were within 0.1 eV of VASP's. Its effect on the slabs is untested.", "warnings": ["Nothing tests how far the two crystals would react in time, or whether this interface could be grown. Other faces, endings or oxygen contents can give very different values."], "caution": "Some of these results are doubtful; see the notes after them.", "substrate": {"formula": "BN", "space_group": "P6_3/mmc", "lattice_lengths_A": [2.502, 2.502, 6.471], "face": "(0001)", "cells_in_the_ending": 1, "outer_planes_before_relaxing": "BN, BN at 3.2 Å", "on_the_relaxed_bare_face": "each element's outermost atom lies at a depth of 0.0 Å for B and 0.0 Å for N", "hse06_gap_eV": 5.52, "r2scan_rvv10_gap_without_spin_orbit_coupling_eV": 4.72, "spin_orbit_coupling_included": false, "bare_ionisation_energy_eV": 6.58, "bare_electron_affinity_eV": 1.06}, "film": {"formula": "ScPtSb", "space_group": "F-43m", "lattice_lengths_A": [6.338, 6.338, 6.338], "face": "(110)", "cells_in_the_ending": 1, "outer_planes_before_relaxing": "ScPtSb, ScPtSb at 2.2 Å", "on_the_relaxed_bare_face": "each element's outermost atom lies at a depth of 0.0 Å for Sb, 0.3 Å for Sc and 0.4 Å for Pt", "note": "The lattice lengths are the unstrained crystal's, and the bare levels the strained film's.", "hse06_gap_eV": 0.78, "r2scan_rvv10_gap_without_spin_orbit_coupling_eV": 0.75, "spin_orbit_coupling_included": true, "bare_ionisation_energy_eV": 3.95, "bare_electron_affinity_eV": 3.17}, "fit": "2 cells of ScPtSb(110) on 10 of BN(0001), with [1-10] along [1-100], in 54.2 Å² and 180 atoms; the film is strained by −1.3% and −3.3% in the plane and +1.9% along its normal", "values": {"valence_offset_eV": 3.18, "conduction_offset_eV": -1.56, "work_of_separation_J_per_m2": 0.36, "shortest_distance_across_A": 3.51, "interface_dipole_eV": 0.54, "alignment": "straddling (type I), with the lower conduction edge in ScPtSb and the higher valence edge in ScPtSb"}, "standard_errors": {}, "definitions": {"valence_offset_eV": "The film's valence edge less the substrate's.", "conduction_offset_eV": "The film's conduction edge less the substrate's.", "work_of_separation_J_per_m2": "The energy to part the interface into two relaxed slabs, with the film still strained.", "shortest_distance_across_A": "The shortest distance between an atom of the substrate and one of the film.", "interface_dipole_eV": "How far joining raises the film's levels against the substrate's, from where a common vacuum level puts them."}, "search": ["the learned potential PET-MAD, with D3's dispersion, relaxed 32 placings, and has a work of separation of 0.31 J/m² for this one", "BN ends, before relaxing and in one cell of its face, in BN, BN at 3.2 Å", "ScPtSb ends, before relaxing and in one cell of its face, in ScPtSb, ScPtSb at 2.2 Å"], "other_endings": [], "bonding": "shortest distance across 3.51 Å (Sb–B, the film's atom first); contacts within 1.17 times their covalent radii and 0.7 Å of both atoms' shortest: none", "structure": {"cell_A": [[0.0, 4.334, 0.0], [-12.511, 0.0, 0.0], [0.0, 0.0, 56.0]], "symbols": "B N B N B N B N B N B N B N B N B N B N B N B N B N B N B N B N B N B N B N B N B N B N B N B N B N B N B N B N B N B N B N B N B N B N B N B N B N B N B N B N B N B N B N B N B N B N B N B N B N B N B N B N B N B N B N B N B N B N B N B N Sc Pt Sb Sc Pt Sb Sc Pt Sb Sc Pt Sb Sc Pt Sb Sc Pt Sb Sc Pt Sb Sc Pt Sb Sc Pt Sb Sc Pt Sb Sc Pt Sb Sc Pt Sb Sc Pt Sb Sc Pt Sb Sc Pt Sb Sc Pt Sb Sc Pt Sb Sc Pt Sb Sc Pt Sb Sc Pt Sb", "substrate_atoms": 120, "positions_from_the_learned_potential_A": [[-9.99, 1.44, 7.53], [-8.74, 0.72, 7.53], [-8.77, 0.71, 10.85], [-10.02, 1.44, 10.85], [-10.01, 1.44, 14.22], [-8.76, 0.72, 14.22], [-8.76, 0.72, 17.46], [-10.01, 1.44, 17.46], [-9.99, 1.44, 20.81], [-8.74, 0.72, 20.82], [-8.74, 0.7, 24.17], [-9.98, 1.42, 24.11], [-11.24, 3.61, 7.53], [-9.99, 2.89, 7.53], [-10.02, 2.88, 10.85], [-11.27, 3.6, 10.85], [-11.26, 3.61, 14.22], [-10.01, 2.89, 14.22], [-10.01, 2.89, 17.46], [-11.26, 3.61, 17.46], [-11.24, 3.61, 20.81], [-9.99, 2.88, 20.81], [-9.98, 2.87, 24.13], [-11.23, 3.59, 24.11], [-7.49, 1.44, 7.53], [-6.24, 0.72, 7.53], [-6.27, 0.71, 10.85], [-7.52, 1.44, 10.85], [-7.51, 1.44, 14.22], [-6.26, 0.72, 14.22], [-6.26, 0.72, 17.46], [-7.51, 1.44, 17.46], [-7.49, 1.44, 20.81], [-6.24, 0.72, 20.81], [-6.22, 0.7, 24.17], [-7.48, 1.42, 24.24], [-8.74, 3.61, 7.53], [-7.49, 2.89, 7.53], [-7.52, 2.88, 10.85], [-8.77, 3.6, 10.85], [-8.76, 3.61, 14.22], [-7.51, 2.89, 14.22], [-7.51, 2.89, 17.46], [-8.76, 3.61, 17.46], [-8.74, 3.61, 20.81], [-7.49, 2.88, 20.82], [-7.48, 2.87, 24.18], [-8.73, 3.59, 24.16], [-4.99, 1.44, 7.53], [-3.74, 0.72, 7.53], [-3.76, 0.71, 10.85], [-5.01, 1.44, 10.85], [-5.0, 1.44, 14.22], [-3.75, 0.72, 14.22], [-3.75, 0.72, 17.46], [-5.0, 1.44, 17.46], [-4.99, 1.44, 20.81], [-3.74, 0.72, 20.81], [-3.73, 0.7, 24.08], [-4.98, 1.43, 24.08], [-6.24, 3.61, 7.53], [-4.99, 2.89, 7.53], [-5.01, 2.88, 10.85], [-6.27, 3.6, 10.85], [-6.26, 3.61, 14.22], [-5.0, 2.89, 14.22], [-5.0, 2.89, 17.46], [-6.26, 3.61, 17.46], [-6.24, 3.61, 20.81], [-4.99, 2.88, 20.81], [-4.98, 2.87, 24.11], [-6.23, 3.59, 24.16], [-2.49, 1.44, 7.53], [-1.23, 0.72, 7.53], [-1.26, 0.71, 10.85], [-2.51, 1.44, 10.85], [-2.5, 1.44, 14.22], [-1.25, 0.72, 14.22], [-1.25, 0.72, 17.46], [-2.5, 1.44, 17.46], [-2.48, 1.44, 20.81], [-1.23, 0.72, 20.81], [-1.23, 0.7, 24.08], [-2.48, 1.43, 24.09], [-3.74, 3.61, 7.53], [-2.49, 2.89, 7.53], [-2.51, 2.88, 10.85], [-3.76, 3.6, 10.85], [-3.75, 3.61, 14.22], [-2.5, 2.89, 14.22], [-2.5, 2.89, 17.46], [-3.75, 3.61, 17.46], [-3.74, 3.61, 20.81], [-2.48, 2.88, 20.81], [-2.48, 2.87, 24.09], [-3.73, 3.59, 24.07], [-12.49, 1.44, 7.53], [-11.24, 0.72, 7.53], [-11.27, 0.71, 10.85], [-0.01, 1.44, 10.85], [0.0, 1.44, 14.22], [-11.26, 0.72, 14.22], [-11.26, 0.72, 17.46], [0.0, 1.44, 17.46], [-12.49, 1.44, 20.81], [-11.24, 0.72, 20.81], [-11.23, 0.7, 24.11], [-12.49, 1.42, 24.09], [-1.23, 3.61, 7.53], [-12.49, 2.89, 7.53], [-0.01, 2.88, 10.85], [-1.26, 3.6, 10.85], [-1.25, 3.61, 14.22], [0.0, 2.89, 14.22], [0.0, 2.89, 17.46], [-1.25, 3.61, 17.46], [-1.23, 3.61, 20.81], [-12.49, 2.88, 20.81], [-12.48, 2.87, 24.1], [-1.23, 3.59, 24.1], [-10.67, 2.87, 48.2], [-12.27, 0.7, 48.09], [-1.39, 2.87, 48.47], [-1.24, 0.7, 46.0], [-9.07, 2.87, 45.99], [-10.64, 0.7, 45.98], [-10.61, 2.87, 43.71], [-12.19, 0.7, 43.71], [-1.28, 2.87, 43.71], [-1.23, 0.7, 41.43], [-9.06, 2.87, 41.43], [-10.67, 0.7, 41.43], [-10.61, 2.87, 39.15], [-12.19, 0.7, 39.15], [-1.28, 2.87, 39.15], [-1.23, 0.7, 36.87], [-9.06, 2.87, 36.87], [-10.67, 0.7, 36.86], [-10.61, 2.87, 34.58], [-12.19, 0.7, 34.58], [-1.28, 2.87, 34.58], [-1.23, 0.7, 32.33], [-9.06, 2.87, 32.3], [-10.67, 0.7, 32.31], [-10.62, 2.87, 30.01], [-12.2, 0.7, 30.04], [-1.25, 2.87, 30.05], [-1.29, 0.7, 27.83], [-9.12, 2.88, 27.93], [-10.76, 0.71, 27.58], [-4.42, 2.87, 48.2], [-6.02, 0.7, 48.09], [-7.64, 2.87, 48.47], [-7.49, 0.7, 46.0], [-2.81, 2.87, 45.99], [-4.39, 0.7, 45.98], [-4.35, 2.87, 43.71], [-5.93, 0.7, 43.71], [-7.54, 2.87, 43.71], [-7.48, 0.7, 41.43], [-2.81, 2.87, 41.43], [-4.41, 0.7, 41.43], [-4.35, 2.87, 39.15], [-5.93, 0.7, 39.15], [-7.54, 2.87, 39.15], [-7.48, 0.7, 36.87], [-2.81, 2.87, 36.87], [-4.41, 0.7, 36.86], [-4.35, 2.87, 34.58], [-5.93, 0.7, 34.58], [-7.54, 2.87, 34.58], [-7.49, 0.7, 32.33], [-2.81, 2.87, 32.3], [-4.41, 0.7, 32.31], [-4.36, 2.87, 30.01], [-5.95, 0.7, 30.05], [-7.51, 2.87, 30.05], [-7.54, 0.72, 27.83], [-2.86, 2.87, 27.94], [-4.52, 0.7, 27.58]], "relaxed_positions_A": [[-9.99, 1.44, 7.53], [-8.74, 0.72, 7.53], [-8.77, 0.71, 10.85], [-10.02, 1.44, 10.85], [-10.01, 1.44, 14.22], [-8.76, 0.72, 14.22], [-8.76, 0.72, 17.46], [-10.01, 1.44, 17.46], [-9.99, 1.44, 20.8], [-8.74, 0.72, 20.8], [-8.74, 0.69, 24.17], [-9.99, 1.42, 24.1], [-11.24, 3.61, 7.53], [-9.99, 2.89, 7.53], [-10.02, 2.88, 10.85], [-11.27, 3.6, 10.85], [-11.26, 3.61, 14.22], [-10.01, 2.89, 14.22], [-10.01, 2.89, 17.46], [-11.26, 3.61, 17.46], [-11.24, 3.61, 20.79], [-9.99, 2.88, 20.8], [-9.99, 2.86, 24.13], [-11.24, 3.58, 24.08], [-7.49, 1.44, 7.53], [-6.24, 0.72, 7.53], [-6.27, 0.71, 10.85], [-7.52, 1.44, 10.85], [-7.51, 1.44, 14.22], [-6.26, 0.72, 14.22], [-6.26, 0.72, 17.46], [-7.51, 1.44, 17.46], [-7.49, 1.44, 20.8], [-6.24, 0.71, 20.8], [-6.23, 0.7, 24.16], [-7.48, 1.42, 24.24], [-8.74, 3.61, 7.53], [-7.49, 2.89, 7.53], [-7.52, 2.88, 10.85], [-8.77, 3.6, 10.85], [-8.76, 3.61, 14.22], [-7.51, 2.89, 14.22], [-7.51, 2.89, 17.46], [-8.76, 3.61, 17.46], [-8.74, 3.6, 20.8], [-7.49, 2.88, 20.81], [-7.48, 2.86, 24.2], [-8.74, 3.58, 24.17], [-4.99, 1.44, 7.53], [-3.74, 0.72, 7.53], [-3.76, 0.71, 10.85], [-5.01, 1.44, 10.85], [-5.0, 1.44, 14.22], [-3.75, 0.72, 14.22], [-3.75, 0.72, 17.46], [-5.0, 1.44, 17.46], [-4.99, 1.44, 20.79], [-3.74, 0.71, 20.79], [-3.74, 0.7, 24.08], [-4.99, 1.42, 24.07], [-6.24, 3.61, 7.53], [-4.99, 2.89, 7.53], [-5.01, 2.88, 10.85], [-6.27, 3.6, 10.85], [-6.26, 3.61, 14.22], [-5.0, 2.89, 14.22], [-5.0, 2.89, 17.46], [-6.26, 3.61, 17.46], [-6.24, 3.6, 20.8], [-4.99, 2.88, 20.79], [-4.98, 2.87, 24.1], [-6.24, 3.59, 24.16], [-2.49, 1.44, 7.53], [-1.23, 0.72, 7.53], [-1.26, 0.71, 10.85], [-2.51, 1.44, 10.85], [-2.5, 1.44, 14.22], [-1.25, 0.72, 14.22], [-1.25, 0.72, 17.46], [-2.5, 1.44, 17.46], [-2.49, 1.44, 20.79], [-1.23, 0.72, 20.79], [-1.23, 0.7, 24.08], [-2.48, 1.42, 24.09], [-3.74, 3.61, 7.53], [-2.49, 2.89, 7.53], [-2.51, 2.88, 10.85], [-3.76, 3.6, 10.85], [-3.75, 3.61, 14.22], [-2.5, 2.89, 14.22], [-2.5, 2.89, 17.46], [-3.75, 3.61, 17.46], [-3.74, 3.6, 20.79], [-2.48, 2.88, 20.79], [-2.48, 2.87, 24.09], [-3.73, 3.59, 24.07], [-12.49, 1.44, 7.53], [-11.24, 0.72, 7.53], [-11.27, 0.71, 10.85], [-0.01, 1.44, 10.85], [0.0, 1.44, 14.22], [-11.26, 0.72, 14.22], [-11.26, 0.72, 17.46], [0.0, 1.44, 17.46], [-12.49, 1.44, 20.79], [-11.24, 0.72, 20.79], [-11.24, 0.69, 24.09], [-12.49, 1.42, 24.07], [-1.23, 3.61, 7.53], [-12.49, 2.89, 7.53], [-0.01, 2.88, 10.85], [-1.26, 3.6, 10.85], [-1.25, 3.61, 14.22], [0.0, 2.89, 14.22], [0.0, 2.89, 17.46], [-1.25, 3.61, 17.46], [-1.23, 3.61, 20.79], [-12.49, 2.89, 20.79], [-12.49, 2.86, 24.09], [-1.23, 3.59, 24.11], [-10.66, 2.88, 48.19], [-12.26, 0.71, 48.08], [-1.37, 2.88, 48.46], [-1.22, 0.71, 45.99], [-9.05, 2.88, 45.98], [-10.63, 0.71, 45.97], [-10.59, 2.88, 43.7], [-12.17, 0.71, 43.7], [-1.27, 2.88, 43.7], [-1.21, 0.71, 41.42], [-9.05, 2.88, 41.42], [-10.65, 0.71, 41.42], [-10.59, 2.88, 39.13], [-12.17, 0.71, 39.13], [-1.27, 2.88, 39.13], [-1.21, 0.71, 36.85], [-9.05, 2.88, 36.85], [-10.65, 0.71, 36.85], [-10.59, 2.88, 34.57], [-12.17, 0.71, 34.57], [-1.27, 2.88, 34.57], [-1.22, 0.71, 32.3], [-9.05, 2.88, 32.29], [-10.65, 0.71, 32.29], [-10.61, 2.88, 29.99], [-12.22, 0.71, 30.04], [-1.25, 2.88, 30.02], [-1.29, 0.71, 27.79], [-9.12, 2.89, 27.92], [-10.79, 0.72, 27.57], [-4.4, 2.88, 48.19], [-6.0, 0.71, 48.08], [-7.63, 2.88, 48.46], [-7.48, 0.71, 45.99], [-2.8, 2.88, 45.98], [-4.37, 0.71, 45.97], [-4.34, 2.88, 43.7], [-5.92, 0.71, 43.7], [-7.52, 2.88, 43.7], [-7.47, 0.71, 41.42], [-2.79, 2.88, 41.42], [-4.39, 0.71, 41.42], [-4.34, 2.88, 39.13], [-5.92, 0.71, 39.13], [-7.52, 2.88, 39.13], [-7.47, 0.71, 36.85], [-2.79, 2.88, 36.85], [-4.39, 0.71, 36.85], [-4.34, 2.88, 34.57], [-5.92, 0.71, 34.57], [-7.52, 2.88, 34.57], [-7.48, 0.71, 32.29], [-2.8, 2.88, 32.3], [-4.4, 0.71, 32.29], [-4.36, 2.88, 30.0], [-5.97, 0.71, 30.04], [-7.51, 2.88, 30.01], [-7.54, 0.73, 27.76], [-2.87, 2.87, 27.93], [-4.53, 0.71, 27.58]], "largest_force_eV_per_A": 0.075}, "notes_on_the_results": {"warnings": ["Alone, the slab of ScPtSb has states deep in its gap, as a face that isn't fully reconstructed does. Its bare levels, the dipole and the work may therefore be far from a real surface's, and so may the line-up where the crystals hardly bond."]}, "run_times": ["structure search with the learned potential PET-MAD and D3 (180 atoms): 1,208 s on 16 vCPUs (AMD EPYC).", "r²SCAN+rVV10 potentials and edges of a bulk crystal in our DFT code, 2 runs (3 to 4 atoms): 3 to 5 s each on 16 vCPUs (AMD EPYC).", "HSE06 band edges of a bulk crystal in our DFT code, 2 runs (3 to 4 atoms): 4 to 10 s each on 16 vCPUs (AMD EPYC).", "r²SCAN+rVV10 relaxation of a slab in our DFT code, 3 runs (60 to 180 atoms): 57 to 364 s each on 16 vCPUs (Intel Xeon).", "r²SCAN+rVV10 single point of a slab in our DFT code, 3 runs (60 to 180 atoms): 32 to 214 s each on 16 vCPUs (AMD EPYC, Intel Xeon)."]}